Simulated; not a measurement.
{"material": "Fd-3m HfW₂(111) on R-3 CrBr₃(0001)", "family": "metals on semiconductors and insulators", "design": {"substrate": "CrBr3", "film": "HfW2", "fit": 1}, "method": "One abrupt interface between two stoichiometric slabs in vacuum, at 0 K, with the film strained to the substrate. Indices are on the axes of each space group's standard setting. Each crystal was relaxed beforehand in r²SCAN+rVV10 in VASP. The learned potential PET-MAD ranked its faces and endings, and with D3 chose the arrangement, and but for magnetic metals and some other magnets set the film's thinning and inner displacements and each slab's far face, which DFT holds as they are. r²SCAN+rVV10 in our DFT code (PAW, 480 eV, dipole correction) relaxed up to 6 Å on each side of the interface, and the same atoms of each slab alone, for up to three pairs of endings. The values are those of the pair with the highest work of separation less the cost of its two cuts, which is the potential's less what the bare slabs gain in DFT. Band edges are those of the unstrained bulk crystals in HSE06, plus any spin–orbit shift from r²SCAN in VASP, lined up by the atoms' potentials in each slab's middle, and followed to the interface along any field there.", "check_against_measurements": {"summary": "The barriers were compared with published measurements on 249 pairs, whatever face was measured and with a pair's two barriers related by its measured gap, and were 0.45 eV off for electrons and 0.53 for holes (root mean square), with the largest misses on wide gaps. Their differences between two substrates under one metal beat predicting none, though for electrons only narrowly without the gaps of over 5 eV, but those between two metals on one substrate didn't: they were 0.44 eV off against 0.38, though 70% of those measured at 0.2 eV or more had the right sign. The works were compared with those of 62 pairs, mostly from liquid drops on ceramics or glass and then raised by 28% (the median by which the solid metals' calculated surface energies exceed their liquids' measured surface tensions), and were 0.76 J/m² too high on average, most of all on nitrides, SiC and diamond, and their differences were worse than predicting none (1.04 against 0.54 J/m²). The dipole is unchecked. Where two metals' barriers were calculated to differ by 0.65 eV or more, the measured difference was typically a third of that, so a ranking of metals is the calculation's, and may not hold in real contacts. The 25 electron barriers that were calculated at 0.6 eV or less, with 1.5 eV or more for holes, were 0.5 eV too low on average. About a fifth of the library was added after this comparison: most of its magnets, ordered alloys and semimetals, every crystal of over 24 atoms, and those with Pr, Nd or a noble gas. Eleven electron barriers with those metals, seven of them Cr's, were then 0.77 eV off, or 0.43 without Cr on BN, which was 2.2 eV too low. Three more were stopped unfinished.", "properties": {"electron barrier": {"bar": "missed, with an error in a change of substrate of 0.63 eV, against a bar of 0.40 and 1.31 for predicting no change", "least_change_taken_as_resolved": "0.65 eV"}, "hole barrier": {"bar": "missed, with an error in a change of substrate of 0.80 eV, against a bar of 0.40 and 1.71 for predicting no change", "least_change_taken_as_resolved": "0.8 eV"}}, "failed": {"a barrier's change between two metals on one substrate": "an error of 0.44 eV, against a bar of 0.40 and 0.38 for predicting no change", "work of separation": "an error in a change of 1.04 J/m², against a bar of 0.45 and 0.54 for predicting no change"}}, "known_limit": "Against measurements of liquid metals on crystals with a gap, this method's works of separation did worse than predicting no change. They are those of ideal, clean faces, and can be many times the measured ones, above all on diamond, SiC and nitrides. Our DFT code often warns that a k-mesh, which is shifted off Γ, lacks the crystal's symmetry. For 107 bulk crystals with that warning, the HSE06 gaps were within 0.1 eV of VASP's. Its effect on the slabs is untested.", "warnings": ["HSE06 can miss a magnet's gap by over 1 eV. It makes those of iron(III)'s and chromium(III)'s oxides too wide, and those of manganese(II)'s compounds too narrow.", "Nothing tests how far the two crystals would react in time, or whether this interface could be grown. Other faces, endings or oxygen contents can give very different values."], "caution": "Some of these results are doubtful; see the notes after them.", "substrate": {"formula": "CrBr3", "space_group": "R-3", "lattice_lengths_A": [6.324, 6.324, 18.365], "face": "(0001)", "cells_in_the_ending": 1, "outer_planes_before_relaxing": "Br₃, Cr₂ at 1.4 Å, Br₃ at 2.9 Å", "on_the_relaxed_bare_face": "each element's outermost atom lies at a depth of 0.0 Å for Br and 1.4 Å for Cr", "hse06_gap_eV": 3.0, "r2scan_rvv10_gap_without_spin_orbit_coupling_eV": 2.02, "spin_orbit_coupling_included": true, "bare_ionisation_energy_eV": 7.45, "bare_electron_affinity_eV": 4.45}, "film": {"formula": "HfW2", "space_group": "Fd-3m", "lattice_lengths_A": [7.558, 7.558, 7.558], "face": "(111)", "cells_in_the_ending": 1, "outer_planes_before_relaxing": "Hf, W at 0.5 Å, Hf at 1.1 Å, W₃ at 2.7 Å", "on_the_relaxed_bare_face": "each element's outermost atom lies at a depth of 0.0 Å for Hf and 0.4 Å for W", "note": "The lattice lengths are the unstrained crystal's, and the bare levels the strained film's.", "bare_work_function_eV": 3.67}, "fit": "4 cells of HfW₂(111) on 3 of CrBr₃(0001), with [1-10] along [10-10], in 103.9 Å² and 144 atoms; the film is strained by +2.5% and +2.5% in the plane and −1.5% along its normal", "values": {"electron_barrier_eV": 1.09, "hole_barrier_eV": 1.91, "work_of_separation_J_per_m2": 1.66, "shortest_distance_across_A": 2.69, "interface_dipole_eV": -1.87}, "standard_errors": {}, "definitions": {"electron_barrier_eV": "The substrate's conduction edge less the Fermi level.", "hole_barrier_eV": "The Fermi level less the substrate's valence edge.", "work_of_separation_J_per_m2": "The energy to part the interface into two relaxed slabs, with the film still strained.", "shortest_distance_across_A": "The shortest distance between an atom of the substrate and one of the film.", "interface_dipole_eV": "How far joining raises the film's levels against the substrate's, from where a common vacuum level puts them."}, "search": ["the learned potential PET-MAD, with D3's dispersion, relaxed 48 placings of 3 pairs of endings, and has a work of separation of 0.55 J/m² for this one", "CrBr₃ ends, before relaxing and in one cell of its face, in Br₃, Cr₂ at 1.4 Å, Br₃ at 2.9 Å", "HfW₂ ends, before relaxing and in one cell of its face, in Hf, W at 0.5 Å, Hf at 1.1 Å, W₃ at 2.7 Å", "the potential has no spin, and was given Al in place of Cr", "in the search, magnetic CrBr₃ kept its bulk's structure throughout"], "other_endings": ["in the same DFT with HfW₂ ending in W₃, Hf at 1.6 Å, W at 2.2 Å, Hf at 2.7 Å, which ranks 0.53 J/m² behind: electron barrier 1.02 eV, hole barrier 1.98 eV, dipole −0.50 eV and work of separation 1.11 J/m², with a bare work function of 4.96 eV for HfW₂ and W–Br nearest across (its joined cell's furthest atom, of Br, moved 0.76 Å; less sure, for an unsettled relaxation)", "in the same DFT with HfW₂ ending in Hf, W₃ at 1.6 Å, which ranks 0.87 J/m² behind: electron barrier 0.91 eV, hole barrier 2.09 eV, dipole −2.27 eV and work of separation 1.02 J/m², with a bare work function of 3.09 eV for HfW₂ and Hf–Br nearest across (its joined cell's furthest atom, of Br, moved 0.42 Å)"], "bonding": "shortest distance across 2.69 Å (Hf–Br, the film's atom first); contacts within 1.17 times their covalent radii and 0.7 Å of both atoms' shortest: Hf–Br 14.4 per nm² at 2.69–3.21 Å, W–Br 5.8 per nm² at 2.73–2.76 Å", "magnetism": ["bulk CrBr₃ is ferromagnetic, with 3.0 µB on Cr and 3.0 µB for each formula unit, which came lowest from 8 collinear starts in VASP's r²SCAN before it was relaxed, though another nearly ties with it; longer and non-collinear orders weren't tried, and the real crystal's may differ", "in our DFT code's spheres, which differ from VASP's, its magnetic atoms nearest the interface have 3.4 µB on Cr, against 2.8 µB on Cr at the bare face; inside the slab they have 2.8 µB on Cr", "CrBr₃'s spin–orbit shifts are for one arbitrary direction of its spins", "with spins started as in the bulk, the joined cell has 59.2 µB, and its parts 54.0"], "moments_of_the_structures_atoms_bohr_magnetons": [-0.04, -0.04, -0.04, 2.85, 2.84, -0.04, -0.04, -0.04, -0.04, -0.04, -0.04, 2.85, 2.85, -0.04, -0.04, -0.04, -0.04, 0.02, -0.03, 3.41, 3.4, 0.01, -0.02, -0.03, -0.04, -0.04, -0.04, 2.85, 2.84, -0.04, -0.04, -0.04, -0.04, -0.04, -0.04, 2.85, 2.85, -0.04, -0.04, -0.04, 0.02, -0.03, -0.04, 3.4, 3.41, -0.02, -0.03, 0.01, -0.04, -0.04, -0.04, 2.85, 2.84, -0.04, -0.04, -0.04, -0.04, -0.04, -0.04, 2.85, 2.85, -0.04, -0.04, -0.04, -0.02, -0.04, 0.02, 3.41, 3.4, -0.03, 0.01, -0.02, -0.01, -0.01, -0.0, 0.0, 0.0, 0.0, -0.0, -0.0, -0.0, -0.0, -0.0, -0.0, 0.0, 0.0, 0.0, -0.0, 0.0, -0.02, -0.01, -0.01, -0.0, 0.0, 0.0, 0.0, -0.0, -0.0, -0.0, -0.0, 0.0, -0.0, 0.0, -0.01, 0.0, -0.0, -0.06, 0.02, -0.01, -0.01, -0.0, -0.0, 0.0, 0.0, 0.0, -0.0, 0.0, 0.0, 0.0, -0.0, -0.01, 0.0, 0.0, 0.01, -0.05, 0.03, -0.01, -0.01, -0.0, 0.0, 0.0, -0.0, -0.0, -0.0, 0.0, -0.0, 0.0, -0.0, 0.01, 0.01, -0.0, -0.0, -0.02, 0.01], "structure": {"cell_A": [[0.0, 10.954, 0.0], [-9.487, -5.477, 0.0], [0.0, 0.0, 43.2]], "symbols": "Br Br Br Cr Cr Br Br Br Br Br Br Cr Cr Br Br Br Br Br Br Cr Cr Br Br Br Br Br Br Cr Cr Br Br Br Br Br Br Cr Cr Br Br Br Br Br Br Cr Cr Br Br Br Br Br Br Cr Cr Br Br Br Br Br Br Cr Cr Br Br Br Br Br Br Cr Cr Br Br Br W W W Hf W Hf W W W Hf W Hf W W W Hf W Hf W W W Hf W Hf W W W Hf W Hf W W W Hf W Hf W W W Hf W Hf W W W Hf W Hf W W W Hf W Hf W W W Hf W Hf W W W Hf W Hf W W W Hf W Hf", "substrate_atoms": 72, "positions_from_the_learned_potential_A": [[-5.21, 1.92, 7.23], [-2.22, 0.0, 7.23], [-2.05, 3.55, 7.23], [-6.32, 3.65, 8.66], [-3.16, 1.83, 8.67], [-4.28, 3.55, 10.1], [-7.26, 5.47, 10.1], [-7.43, 1.93, 10.1], [-2.05, 0.1, 13.35], [-2.22, 3.66, 13.35], [-5.22, 1.72, 13.35], [-3.16, 1.83, 14.78], [-3.16, 5.48, 14.79], [-1.12, 1.73, 16.22], [-4.1, 3.65, 16.22], [-4.27, 0.1, 16.22], [-8.37, 3.75, 19.47], [-5.39, 1.83, 19.47], [-5.22, 5.37, 19.47], [-6.32, 0.0, 20.9], [-6.32, 3.65, 20.91], [-7.44, 5.38, 22.34], [-7.26, 1.82, 22.34], [-4.27, 3.75, 22.34], [-8.37, -3.55, 7.23], [-5.39, 5.48, 7.23], [-5.22, -1.93, 7.23], [-9.49, -1.83, 8.66], [-6.32, 7.3, 8.67], [-7.44, -1.92, 10.1], [-0.94, 5.47, 10.1], [-1.11, 1.93, 10.1], [-5.21, 5.57, 13.35], [-5.39, -1.82, 13.35], [-8.38, -3.75, 13.35], [-6.32, 7.3, 14.78], [-6.32, -0.0, 14.79], [-4.28, 7.21, 16.22], [-7.26, -1.83, 16.22], [-7.43, 5.58, 16.22], [-2.05, 3.75, 19.47], [-8.55, -3.65, 19.47], [-8.38, -0.1, 19.47], [-9.49, 5.48, 20.9], [-0.0, 3.65, 20.91], [-1.12, 5.38, 22.34], [-0.94, 1.82, 22.34], [-7.43, -1.72, 22.34], [-2.05, 7.4, 7.23], [-8.55, 0.0, 7.23], [-8.38, 3.55, 7.23], [-3.16, 9.13, 8.66], [-0.0, 7.3, 8.67], [-1.12, 9.03, 10.1], [-4.1, -0.0, 10.1], [-4.27, 7.41, 10.1], [-8.37, 0.1, 13.35], [-8.55, 3.66, 13.35], [-2.05, 7.2, 13.35], [-9.49, 1.83, 14.78], [-0.0, 10.95, 14.79], [-7.44, 1.73, 16.22], [-0.94, 9.12, 16.22], [-1.11, 5.58, 16.22], [-5.21, -1.73, 19.47], [-2.22, 7.31, 19.47], [-2.05, -0.1, 19.47], [-3.16, 5.48, 20.9], [-3.16, 9.13, 20.91], [-4.28, -0.1, 22.34], [-4.1, 7.3, 22.34], [-1.11, 9.23, 22.34], [-7.13, -2.27, 35.97], [-0.07, 4.62, 35.97], [-7.12, 0.54, 35.97], [-0.03, 7.36, 34.54], [-7.93, -0.86, 33.92], [-1.61, 4.62, 33.41], [-8.72, 0.51, 31.78], [-1.61, 7.36, 31.78], [-8.72, -2.23, 31.78], [-1.61, 4.62, 30.16], [-0.03, 7.36, 29.62], [-7.93, -0.86, 29.09], [-0.82, 8.72, 27.45], [-7.93, 1.88, 27.45], [-0.82, 5.99, 27.45], [-7.94, -0.83, 25.94], [-6.35, -3.57, 25.44], [-0.03, 7.35, 24.98], [-7.13, 3.21, 35.97], [-0.07, 10.09, 35.97], [-7.12, 6.02, 35.97], [-0.03, 1.88, 34.54], [-7.93, 4.62, 33.92], [-1.61, -0.86, 33.41], [-8.72, -4.97, 31.78], [-1.61, 1.88, 31.78], [-8.72, 3.25, 31.78], [-1.61, -0.86, 30.16], [-0.02, 1.88, 29.63], [-7.93, 4.62, 29.09], [-0.82, 3.26, 27.47], [-7.94, -3.6, 27.45], [-0.82, 0.5, 27.47], [-7.95, 4.59, 25.93], [-6.39, 1.87, 25.37], [-0.1, 1.88, 25.04], [-2.39, 0.47, 35.97], [-4.81, 1.88, 35.97], [-2.38, 3.28, 35.97], [-4.77, 4.62, 34.54], [-3.19, 1.88, 33.92], [-6.35, 1.88, 33.41], [-3.98, 3.25, 31.78], [-6.35, 4.62, 31.78], [-3.98, 0.51, 31.78], [-6.35, 1.88, 30.16], [-4.77, 4.62, 29.62], [-3.19, 1.88, 29.11], [-5.56, 5.98, 27.45], [-3.18, 4.62, 27.47], [-5.56, 3.24, 27.47], [-3.19, 1.87, 26.01], [-1.58, -0.89, 25.37], [-4.74, 4.55, 25.03], [-2.39, 5.95, 35.97], [-4.81, 7.35, 35.97], [-2.38, 8.76, 35.97], [-4.77, -0.86, 34.54], [-3.19, 7.36, 33.92], [-6.35, -3.6, 33.41], [-3.98, -2.23, 31.78], [-6.35, -0.86, 31.78], [-3.98, 5.98, 31.78], [-6.35, -3.6, 30.16], [-4.77, -0.86, 29.63], [-3.18, 7.35, 29.09], [-5.56, 0.52, 27.47], [-3.18, -0.86, 27.47], [-5.55, -2.22, 27.46], [-3.16, 7.36, 25.93], [-1.59, 4.65, 25.37], [-4.75, -0.8, 25.04]], "relaxed_positions_A": [[-5.21, 1.92, 7.23], [-2.22, 0.0, 7.23], [-2.05, 3.55, 7.23], [-6.32, 3.65, 8.66], [-3.16, 1.83, 8.67], [-4.28, 3.55, 10.1], [-7.26, 5.47, 10.1], [-7.43, 1.93, 10.1], [-2.05, 0.1, 13.35], [-2.22, 3.66, 13.35], [-5.22, 1.72, 13.35], [-3.16, 1.83, 14.78], [-3.16, 5.48, 14.79], [-1.12, 1.73, 16.22], [-4.1, 3.65, 16.22], [-4.27, 0.1, 16.22], [-8.41, 3.7, 19.6], [-5.3, 1.86, 19.32], [-5.34, 5.59, 19.73], [-6.3, 0.07, 20.79], [-6.31, 3.6, 20.85], [-7.35, 5.52, 23.26], [-7.33, 1.84, 22.62], [-4.18, 3.6, 22.35], [-8.37, -3.55, 7.23], [-5.39, 5.48, 7.23], [-5.22, -1.93, 7.23], [-9.49, -1.83, 8.66], [-6.32, 7.3, 8.67], [-7.44, -1.92, 10.1], [-0.94, 5.47, 10.1], [-1.11, 1.93, 10.1], [-5.21, 5.57, 13.35], [-5.39, -1.82, 13.35], [-8.38, -3.75, 13.35], [-6.32, 7.3, 14.78], [-6.32, 0.0, 14.79], [-4.28, 7.21, 16.22], [-7.26, -1.83, 16.22], [-7.43, 5.58, 16.22], [-2.09, 3.66, 19.32], [-8.31, -3.65, 19.71], [-8.42, -0.04, 19.57], [-9.57, 5.48, 20.81], [-0.06, 3.67, 20.83], [-1.09, 5.45, 22.62], [-1.13, 1.83, 22.32], [-7.39, -1.82, 23.25], [-2.05, 7.4, 7.23], [-8.55, 0.0, 7.23], [-8.38, 3.55, 7.23], [-3.16, 9.13, 8.66], [0.0, 7.3, 8.67], [-1.12, 9.03, 10.1], [-4.1, -0.0, 10.1], [-4.27, 7.41, 10.1], [-8.37, 0.1, 13.35], [-8.55, 3.66, 13.35], [-2.05, 7.2, 13.35], [-9.49, 1.83, 14.78], [0.0, 10.95, 14.79], [-7.44, 1.73, 16.22], [-0.94, 9.12, 16.22], [-1.11, 5.58, 16.22], [-5.34, -1.93, 19.69], [-2.16, 7.3, 19.59], [-2.12, -0.03, 19.32], [-3.12, 5.42, 20.82], [-3.14, 9.17, 20.83], [-4.2, 0.07, 22.3], [-4.27, 7.32, 23.26], [-1.1, 9.2, 22.63], [-7.12, -2.27, 35.73], [-0.06, 4.61, 35.73], [-7.12, 0.54, 35.73], [-0.02, 7.35, 34.3], [-7.93, -0.86, 33.68], [-1.6, 4.61, 33.17], [-8.72, 0.5, 31.54], [-1.6, 7.35, 31.54], [-8.72, -2.23, 31.54], [-1.6, 4.61, 29.92], [-0.02, 7.35, 29.39], [-7.93, -0.87, 28.88], [-0.81, 8.72, 27.24], [-7.93, 1.87, 27.24], [-0.81, 5.98, 27.24], [-7.93, -0.87, 25.8], [-6.35, -3.6, 25.04], [-0.02, 7.35, 24.7], [-7.12, 3.21, 35.73], [-0.06, 10.09, 35.73], [-7.12, 6.01, 35.73], [-0.02, 1.88, 34.3], [-7.93, 4.61, 33.68], [-1.6, -0.86, 33.17], [-8.72, -4.97, 31.54], [-1.6, 1.88, 31.54], [-8.72, 3.24, 31.54], [-1.6, -0.86, 29.92], [-0.02, 1.87, 29.39], [-7.93, 4.61, 28.88], [-0.81, 3.25, 27.25], [-7.92, -3.6, 27.25], [-0.81, 0.5, 27.25], [-7.93, 4.62, 25.8], [-6.36, 1.85, 25.2], [-0.01, 1.88, 24.76], [-2.38, 0.47, 35.73], [-4.8, 1.87, 35.73], [-2.38, 3.28, 35.73], [-4.77, 4.61, 34.3], [-3.18, 1.88, 33.68], [-6.35, 1.87, 33.17], [-3.98, 3.24, 31.54], [-6.35, 4.61, 31.54], [-3.98, 0.5, 31.54], [-6.35, 1.87, 29.92], [-4.77, 4.61, 29.39], [-3.18, 1.87, 28.86], [-5.56, 5.99, 27.25], [-3.18, 4.62, 27.24], [-5.56, 3.24, 27.24], [-3.18, 1.88, 25.74], [-1.6, -0.87, 25.2], [-4.78, 4.65, 24.76], [-2.38, 5.95, 35.73], [-4.8, 7.35, 35.73], [-2.38, 8.75, 35.73], [-4.77, -0.86, 34.3], [-3.18, 7.35, 33.68], [-6.35, -3.6, 33.17], [-3.98, -2.23, 31.54], [-6.35, -0.86, 31.54], [-3.98, 5.98, 31.54], [-6.35, -3.6, 29.92], [-4.77, -0.87, 29.39], [-3.19, 7.35, 28.88], [-5.56, 0.51, 27.25], [-3.18, -0.87, 27.25], [-5.56, -2.24, 27.25], [-3.18, 7.35, 25.8], [-1.58, 4.62, 25.2], [-4.77, -0.86, 24.76]], "largest_force_eV_per_A": 0.051}, "notes_on_the_results": {"warnings": ["The crystals have begun to react or mix, and the values include that. These atoms have lost at least half of their shortest bonds to their own crystal, and are bonded to the other: 3 Br of CrBr₃ (from Cr to W)."]}, "run_times": ["structure search with the learned potential PET-MAD and D3 (144 atoms): 267 s on 16 vCPUs (AMD EPYC).", "r²SCAN+rVV10 potentials and edges of a bulk crystal in our DFT code (8 atoms): 20 s on 16 vCPUs (Intel Xeon).", "HSE06 band edges of a bulk crystal in our DFT code (8 atoms): 19 s on 16 vCPUs (AMD EPYC).", "r²SCAN+rVV10 relaxation of a slab in our DFT code, 11 runs (72 to 144 atoms): 32 to 4,243 s each on 16 vCPUs (AMD EPYC, Intel Xeon).", "r²SCAN+rVV10 single point of a slab in our DFT code, 7 runs (72 to 144 atoms): 26 to 1,229 s each on 16 vCPUs (Intel Xeon)."]}